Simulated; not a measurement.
{"material": "P4/mmm MnPt(001) on Pnnm RuP₂(101)", "family": "metals on semiconductors and insulators", "design": {"substrate": "RuP2", "film": "MnPt", "fit": 1}, "method": "One abrupt interface between two stoichiometric slabs in vacuum, at 0 K, with the film strained to the substrate. Indices are on the axes of each space group's standard setting. Each crystal was relaxed beforehand in r²SCAN+rVV10 in VASP. The learned potential PET-MAD ranked its faces and endings, and with D3 chose the arrangement, and but for magnetic metals and some other magnets set the film's thinning and inner displacements and each slab's far face, which DFT holds as they are. r²SCAN+rVV10 in our DFT code (PAW, 480 eV, dipole correction) relaxed up to 6 Å on each side of the interface, and the same atoms of each slab alone, for up to three pairs of endings. The values are those of the pair with the highest work of separation less the cost of its two cuts, which is the potential's less what the bare slabs gain in DFT. Band edges are those of the unstrained bulk crystals in HSE06, plus any spin–orbit shift from r²SCAN in VASP, lined up by the atoms' potentials in each slab's middle, and followed to the interface along any field there.", "check_against_measurements": {"summary": "The barriers were compared with published measurements on 249 pairs, whatever face was measured and with a pair's two barriers related by its measured gap, and were 0.45 eV off for electrons and 0.53 for holes (root mean square), with the largest misses on wide gaps. Their differences between two substrates under one metal beat predicting none, though for electrons only narrowly without the gaps of over 5 eV, but those between two metals on one substrate didn't: they were 0.44 eV off against 0.38, though 70% of those measured at 0.2 eV or more had the right sign. The works were compared with those of 62 pairs, mostly from liquid drops on ceramics or glass and then raised by 28% (the median by which the solid metals' calculated surface energies exceed their liquids' measured surface tensions), and were 0.76 J/m² too high on average, most of all on nitrides, SiC and diamond, and their differences were worse than predicting none (1.04 against 0.54 J/m²). The dipole is unchecked. Where two metals' barriers were calculated to differ by 0.65 eV or more, the measured difference was typically a third of that, so a ranking of metals is the calculation's, and may not hold in real contacts. The 25 electron barriers that were calculated at 0.6 eV or less, with 1.5 eV or more for holes, were 0.5 eV too low on average. About a fifth of the library was added after this comparison: most of its magnets, ordered alloys and semimetals, every crystal of over 24 atoms, and those with Pr, Nd or a noble gas. Eleven electron barriers with those metals, seven of them Cr's, were then 0.77 eV off, or 0.43 without Cr on BN, which was 2.2 eV too low. Three more were stopped unfinished.", "properties": {"electron barrier": {"bar": "missed, with an error in a change of substrate of 0.63 eV, against a bar of 0.40 and 1.31 for predicting no change", "least_change_taken_as_resolved": "0.65 eV"}, "hole barrier": {"bar": "missed, with an error in a change of substrate of 0.80 eV, against a bar of 0.40 and 1.71 for predicting no change", "least_change_taken_as_resolved": "0.8 eV"}}, "failed": {"a barrier's change between two metals on one substrate": "an error of 0.44 eV, against a bar of 0.40 and 0.38 for predicting no change", "work of separation": "an error in a change of 1.04 J/m², against a bar of 0.45 and 0.54 for predicting no change"}}, "known_limit": "Against measurements of liquid metals on crystals with a gap, this method's works of separation did worse than predicting no change. They are those of ideal, clean faces, and can be many times the measured ones, above all on diamond, SiC and nitrides.", "warnings": ["r²SCAN often makes a magnetic metal's moments too large, as it may MnPt's.", "Nothing tests how far the two crystals would react in time, or whether this interface could be grown. Other faces, endings or oxygen contents can give very different values."], "caution": "Some of these results are doubtful; see the notes after them.", "substrate": {"formula": "RuP2", "space_group": "Pnnm", "lattice_lengths_A": [5.105, 5.891, 2.889], "face": "(101)", "cells_in_the_ending": 1, "outer_planes_before_relaxing": "P₂, Ru₂ at 0.4 Å, P₂ at 0.8 Å, P₂ at 2.5 Å", "on_the_relaxed_bare_face": "each element's outermost atom lies at a depth of 0.0 Å for P and 0.4 Å for Ru", "hse06_gap_eV": 1.05, "r2scan_rvv10_gap_without_spin_orbit_coupling_eV": 0.61, "spin_orbit_coupling_included": true, "bare_ionisation_energy_eV": 5.54, "bare_electron_affinity_eV": 4.5}, "film": {"formula": "MnPt", "space_group": "P4/mmm", "lattice_lengths_A": [2.826, 2.826, 3.649], "face": "(001)", "cells_in_the_ending": 1, "outer_planes_before_relaxing": "Mn₂, Pt₂ at 1.8 Å", "on_the_relaxed_bare_face": "each element's outermost atom lies at a depth of 0.0 Å for Mn and 1.7 Å for Pt", "note": "The lattice lengths are the unstrained crystal's, and the bare levels the strained film's.", "bare_work_function_eV": 4.23}, "fit": "2 cells of MnPt(001) on 1 of RuP₂(101), with [100] along [10-1], in 34.6 Å² and 86 atoms; the film is strained by +4.2% and +3.8% in the plane and −4.4% along its normal", "values": {"electron_barrier_eV": 0.22, "hole_barrier_eV": 0.83, "work_of_separation_J_per_m2": 3.43, "shortest_distance_across_A": 2.31, "interface_dipole_eV": -0.48}, "standard_errors": {}, "definitions": {"electron_barrier_eV": "The substrate's conduction edge less the Fermi level.", "hole_barrier_eV": "The Fermi level less the substrate's valence edge.", "work_of_separation_J_per_m2": "The energy to part the interface into two relaxed slabs, with the film still strained.", "shortest_distance_across_A": "The shortest distance between an atom of the substrate and one of the film.", "interface_dipole_eV": "How far joining raises the film's levels against the substrate's, from where a common vacuum level puts them."}, "search": ["the learned potential PET-MAD, with D3's dispersion, relaxed 32 placings of 2 pairs of endings, and has a work of separation of 5.60 J/m² for this one", "RuP₂ ends, before relaxing and in one cell of its face, in P₂, Ru₂ at 0.4 Å, P₂ at 0.8 Å, P₂ at 2.5 Å", "MnPt ends, before relaxing and in one cell of its face, in Mn₂, Pt₂ at 1.8 Å", "the potential has no spin, and was given V in place of Mn", "in the search, magnetic MnPt kept its bulk's structure throughout"], "other_endings": [], "bonding": "shortest distance across 2.31 Å (Mn–P, the film's atom first); contacts within 1.17 times their covalent radii and 0.7 Å of both atoms' shortest: Mn–P 17.4 per nm² at 2.31–2.75 Å, Mn–Ru 17.4 per nm² at 2.78–3.07 Å", "magnetism": ["bulk MnPt is antiferromagnetic, with 4.0 µB on Mn, which came lowest from 6 collinear starts in VASP's r²SCAN before it was relaxed, by 72 meV for each magnetic atom; longer and non-collinear orders weren't tried, and the real crystal's may differ", "in our DFT code's spheres, which differ from VASP's, its magnetic atoms nearest the interface have 3.7 to 4.0 µB on Mn, against 4.3 µB on Mn at the bare face; inside the slab they have 4.1 µB on Mn", "MnPt's cells are counted as magnetic ones, and its slab's moments needn't cancel", "with spins started as in the bulk, the joined cell has 0.0 µB, and its parts 0.0"], "moments_of_the_structures_atoms_bohr_magnetons": [-0.0, 0.0, 0.0, 0.0, -0.0, 0.0, -0.0, 0.0, 0.0, -0.0, -0.0, 0.0, -0.0, 0.0, 0.0, 0.0, -0.0, 0.0, 0.0, -0.0, -0.0, 0.0, 0.0, -0.0, 0.0, -0.0, 0.0, -0.0, -0.0, 0.0, 0.0, -0.0, 0.0, -0.0, 0.0, -0.0, 0.0, -0.0, 0.0, -0.0, 0.0, -0.0, -0.0, 0.0, 0.01, -0.01, -0.01, 0.01, 0.01, -0.01, -0.0, 0.0, 0.04, -0.04, 0.0, 0.0, 4.08, -4.08, -0.0, 0.0, 4.11, -4.11, 0.0, -0.0, 4.11, -4.08, -0.02, 0.01, 3.69, -4.04, -0.0, -0.0, 4.08, -4.08, 0.0, -0.0, 4.11, -4.12, -0.0, 0.0, 4.08, -4.11, 0.02, -0.01, 4.04, -3.67], "structure": {"cell_A": [[5.865, 0.0, 0.0], [0.0, 5.891, 0.0], [0.0, 0.0, 48.0]], "symbols": "P P Ru Ru P P P P Ru Ru P P P P Ru Ru P P P P Ru Ru P P P P Ru Ru P P P P Ru Ru P P P P Ru Ru P P P P Ru Ru P P P P Ru Ru P P Pt Pt Mn Mn Pt Pt Mn Mn Pt Pt Mn Mn Pt Pt Mn Mn Pt Pt Mn Mn Pt Pt Mn Mn Pt Pt Mn Mn Pt Pt Mn Mn", "substrate_atoms": 54, "positions_from_the_learned_potential_A": [[4.82, 3.72, 6.67], [1.89, 5.12, 6.67], [5.6, 5.83, 7.08], [2.66, 3.01, 7.08], [0.47, 2.19, 7.19], [3.4, 0.76, 7.18], [3.39, 3.68, 9.08], [0.46, 5.16, 9.08], [4.11, 0.01, 9.5], [1.17, 2.94, 9.5], [4.84, 2.2, 9.88], [1.91, 0.75, 9.88], [1.95, 3.69, 11.57], [4.88, 5.15, 11.57], [2.67, 0.0, 11.98], [5.6, 2.95, 11.98], [3.39, 2.2, 12.39], [0.46, 0.74, 12.39], [0.53, 3.69, 14.09], [3.46, 5.15, 14.09], [1.25, 0.0, 14.5], [4.18, 2.95, 14.5], [1.97, 2.2, 14.9], [4.9, 0.74, 14.9], [4.97, 3.69, 16.6], [2.04, 5.15, 16.6], [5.69, 0.0, 17.01], [2.76, 2.95, 17.01], [0.55, 2.2, 17.42], [3.48, 0.74, 17.42], [3.55, 3.69, 19.12], [0.62, 5.15, 19.12], [4.27, 0.0, 19.53], [1.34, 2.95, 19.53], [4.99, 2.2, 19.93], [2.06, 0.74, 19.93], [2.13, 3.69, 21.63], [5.06, 5.15, 21.63], [2.85, 0.0, 22.04], [5.78, 2.95, 22.04], [3.57, 2.2, 22.45], [0.63, 0.74, 22.45], [0.7, 3.68, 24.12], [3.64, 5.14, 24.12], [1.44, 5.88, 24.53], [4.36, 2.94, 24.52], [2.17, 2.21, 24.93], [5.06, 0.73, 24.92], [5.04, 3.72, 26.82], [2.1, 5.1, 26.67], [5.79, 0.04, 27.03], [2.86, 2.95, 27.04], [0.65, 2.2, 27.29], [3.52, 0.63, 27.71], [3.54, 0.66, 41.33], [0.61, 0.66, 41.33], [5.01, 2.13, 39.59], [5.01, 5.08, 39.59], [3.54, 0.66, 37.84], [0.61, 0.66, 37.84], [5.01, 2.13, 36.1], [5.01, 5.08, 36.1], [3.54, 0.66, 34.36], [0.61, 0.66, 34.36], [5.01, 2.13, 32.61], [5.01, 5.08, 32.61], [3.54, 0.66, 30.87], [0.61, 0.66, 30.87], [5.01, 2.13, 29.13], [5.01, 5.08, 29.13], [0.61, 3.61, 41.33], [3.54, 3.61, 41.33], [2.08, 5.08, 39.59], [2.08, 2.13, 39.59], [0.61, 3.61, 37.84], [3.54, 3.61, 37.84], [2.08, 5.08, 36.1], [2.08, 2.13, 36.1], [0.61, 3.61, 34.36], [3.54, 3.61, 34.36], [2.08, 5.08, 32.61], [2.08, 2.13, 32.61], [0.61, 3.61, 30.87], [3.54, 3.61, 30.87], [2.08, 5.08, 29.13], [2.08, 2.13, 29.13]], "relaxed_positions_A": [[4.82, 3.72, 6.67], [1.89, 5.12, 6.67], [5.6, 5.83, 7.08], [2.66, 3.01, 7.08], [0.47, 2.19, 7.19], [3.4, 0.76, 7.18], [3.39, 3.68, 9.08], [0.46, 5.16, 9.08], [4.11, 0.01, 9.5], [1.17, 2.94, 9.5], [4.84, 2.2, 9.88], [1.91, 0.75, 9.88], [1.95, 3.69, 11.57], [4.88, 5.15, 11.57], [2.67, 0.0, 11.98], [5.6, 2.95, 11.98], [3.39, 2.2, 12.39], [0.46, 0.74, 12.39], [0.53, 3.69, 14.09], [3.46, 5.15, 14.09], [1.25, 0.0, 14.5], [4.18, 2.95, 14.5], [1.97, 2.2, 14.9], [4.9, 0.74, 14.9], [4.97, 3.69, 16.6], [2.04, 5.15, 16.6], [5.69, 0.0, 17.01], [2.76, 2.95, 17.01], [0.55, 2.2, 17.42], [3.48, 0.74, 17.42], [3.55, 3.69, 19.12], [0.62, 5.15, 19.12], [4.27, 0.0, 19.53], [1.34, 2.95, 19.53], [4.99, 2.2, 19.93], [2.06, 0.74, 19.93], [2.13, 3.69, 21.63], [5.06, 5.15, 21.63], [2.85, 0.0, 22.04], [5.78, 2.95, 22.04], [3.57, 2.2, 22.45], [0.63, 0.74, 22.45], [0.7, 3.7, 24.13], [3.63, 5.15, 24.13], [1.42, 5.88, 24.55], [4.35, 2.96, 24.55], [2.15, 2.21, 24.95], [5.08, 0.74, 24.95], [5.07, 3.72, 26.7], [2.14, 5.12, 26.7], [5.82, 0.03, 27.04], [2.89, 2.92, 27.05], [0.67, 2.22, 27.36], [3.6, 0.72, 27.36], [3.17, 0.04, 41.34], [0.24, 0.04, 41.34], [4.64, 1.51, 39.59], [4.64, 4.46, 39.59], [3.17, 0.04, 37.85], [0.24, 0.04, 37.85], [4.64, 1.51, 36.1], [4.64, 4.46, 36.1], [3.17, 0.04, 34.36], [0.24, 0.04, 34.36], [4.64, 1.51, 32.62], [4.64, 4.46, 32.66], [3.17, 0.01, 30.9], [0.24, 0.0, 30.87], [4.69, 1.55, 29.23], [4.56, 4.51, 29.07], [0.24, 2.99, 41.34], [3.17, 2.99, 41.34], [1.71, 4.46, 39.59], [1.71, 1.51, 39.59], [0.24, 2.99, 37.85], [3.17, 2.99, 37.85], [1.71, 4.46, 36.1], [1.71, 1.51, 36.1], [0.24, 2.99, 34.36], [3.17, 2.99, 34.36], [1.71, 4.46, 32.65], [1.7, 1.52, 32.62], [0.23, 3.02, 30.91], [3.19, 3.02, 30.87], [1.63, 4.41, 29.09], [1.76, 1.48, 29.26]], "largest_force_eV_per_A": 0.07}, "notes_on_the_results": {"warnings": ["The slab of RuP₂ carries a field, by which its levels are put 0.33 eV lower at the interface than in its middle. The values are less sure for that.", "Alone, the slab of RuP₂ has states deep in its gap, as a face that isn't fully reconstructed does. Its bare levels, the dipole and the work may therefore be far from a real surface's, and so may the line-up where the crystals hardly bond."]}, "run_times": ["structure search with the learned potential PET-MAD and D3 (86 atoms): 169 s on 16 vCPUs (AMD EPYC).", "r²SCAN+rVV10 potentials and edges of a bulk crystal in our DFT code (6 atoms): 6 s on 16 vCPUs (AMD EPYC).", "HSE06 band edges of a bulk crystal in our DFT code (6 atoms): 5 s on 16 vCPUs (AMD EPYC).", "r²SCAN+rVV10 relaxation of a slab in our DFT code, 4 runs (32 to 86 atoms): 94 to 2,813 s each on 16 vCPUs (AMD EPYC, Intel Xeon).", "r²SCAN+rVV10 single point of a slab in our DFT code (86 atoms): 241 s on 60 vCPUs (AMD EPYC).", "r²SCAN+rVV10 single point of a slab in our DFT code, 2 runs (32 to 54 atoms): 57 to 68 s each on 16 vCPUs (Intel Xeon)."]}